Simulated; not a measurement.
{"property": "structure and energy of a dislocation's core", "host": "GaAs", "host_structure": "zinc-blende", "dislocation": "30° Shockley partial", "burgers_vector": "1/6⟨112⟩, 2.31 Å long", "line": "⟨110⟩", "glide_plane": "{111}", "form": "As core: shuffle set, without the glide set's core column; Ga core: another bonding, which relaxed from the start 'shuffle set, without the glide set's core column'", "series": "The 30° Shockley partial by host and by form, and the dislocations of GaAs.", "cell": "A periodic cell of 284 atoms, 8.0 Å long along the line, has two straight dislocations of opposite sign, joined by a ribbon of intrinsic stacking fault. Each lies 18 Å from the nearest other, and the cell was strained to cancel its mean stress, except along the line. The two cores are chemically unlike, and can carry opposite charges, which shifts each one's electrostatic potential.", "method": "Plane-wave PAW DFT, at 0 K, with no vibrations or spin–orbit coupling. Every run has a cutoff of 330 eV (the middle of its fade, and below the program's default for many elements), with the DFT code's larger frozen core for As, and Gaussian smearing of 0.01 eV. r²SCAN relaxed the structures, at its own lattice. The values in HSE06 and a dielectric-dependent r²SCAN hybrid (8.6% exact exchange, which is 1/ε∞ in r²SCAN) are single points on those. Each supercell's energy follows the DFT code's search for lower electronic states, magnetic ones included. Forces are under 0.005 eV/Å on a 1×1×2 k-mesh that is shifted by a quarter step. The final energies and bands are on Γ-centred meshes, of 1×1×6 in r²SCAN, and 1×1×4 in HSE06 and the dielectric-dependent r²SCAN hybrid.", "search": "Classical potentials, fitted to other crystals of this sort or to this one, relaxed 693 starts from elasticity, some after heating. DFT relaxed 3 of their low or well-known forms. The learned potential PET-MAD then relaxed 320 random leaps from the lowest, and DFT relaxed 2 of its other forms. Only neutral, stoichiometric cells of this period were tried.", "definition": "Energies are for each Å of one dislocation, as the mean of the two. The excess is over the same atoms in the perfect crystal, and depends on this cell. The core's energy is that less the array's anisotropic elastic energy and the fault's, such that a lone dipole of width d along x has 2 E_core + 2 K ln(d/b) + γd. So it depends on the choice of b as the core's radius. The excess volume is the cell's over the crystal's for the same atoms, at the crystal's length along the line. It includes the change that would cancel the relaxation's leftover stress, by linear elasticity. Forms are compared by the core's energy, with r²SCAN's elastic and fault energies in every method.", "known_errors": "This kind of calculation missed its check against measurements. Only 4 of 11 HSE06 level depths were within a factor of 1.5 (median error 61%), and those of partials in CdTe, ZnSe and GaN, which charge each other in these cells, were 680–850% too deep. r²SCAN matched 9 of 11 imaged forms, no better than guessing, missing AlN's edge and GaN's mixed core. Two spacings in CdTe were 1% and 11% too wide. Energies and bond lengths are unchecked. For the lowest forms of 12 partials and Lomer dislocations, a cell with 1.8 times the atoms changed the core's energy by 0.005 eV/Å (2%) on average, and the array's HSE06 gap by 0.05 eV (5%). Split and metallic cores can change several times as much. In 19 random cases, twice as many leaps from another seed found a lower form twice, by up to 0.015 eV/Å (4%), and once missed the first search's, by 0.07 eV/Å (12%). In 58 tests of r²SCAN, PBEsol and RPBE on small cells, these settings gave forces within 0.5% of those at 600 eV with the default cores.", "excess_energy_eV_per_ang": {"r²SCAN": 0.78, "HSE06": 0.804, "dielectric-dependent r²SCAN hybrid": 0.813}, "in_r²SCAN": {"core_energy_eV_per_ang": 0.516, "elastic_energy_eV_per_ang": 0.225, "prefactor_K_eV_per_ang": 0.131, "fault_energy_mJ_per_m2": 53, "excess_volume_ang3_per_ang": 2.5, "crystal": {"lattice_ang": {"a": 5.669}, "stiffness_GPa": {"C11": 117, "C12": 50, "C44": 60}}}, "forms": {"energy_over_r²SCAN's_lowest_form_eV_per_ang": {"glide set, with its core atoms paired along the line": {"r²SCAN": 0.0, "HSE06": 0.0, "dielectric-dependent r²SCAN hybrid": 0.0}, "As core: shuffle set, without the glide set's core column; Ga core: another bonding, which relaxed from the start 'shuffle set, without the glide set's core column'": {"r²SCAN": 0.375, "HSE06": 0.407, "dielectric-dependent r²SCAN hybrid": 0.395}}, "agreement": "No method puts another form more than 0.005 eV/Å below r²SCAN's lowest.", "caution": "Some of these results are doubtful; see the notes after them.", "starts_that_gave_no_form_of_their_own": {"glide set, unreconstructed": "It became like the form: glide set, with its core atoms paired along the line."}, "notes_on_the_results": {"caution": ["The forms' two cores ended from 19 to 24 Å apart along x. The elastic term makes up for that only roughly: one 60° core of Si differed by 0.06 eV/Å (18%) between 17 and 21 Å."]}}, "Kohn_Sham_levels": {"about": "In eV above the perfect crystal's valence edge, as the potential at the atoms farthest from the cores places it, and at the mesh's k-points. They include the shifts from the array's strain and its fault. Where has_gap is false, bands overlap or are partly filled. bands has up to four filled and four empty ones that reach into the gap (in a magnetic cell each is one spin's), each as its lowest and highest level, its filling, and at its end nearest mid-gap its shares within 2.3 bonds of the As core and the Ga core (where an even spread gives 0.12).", "r²SCAN": {"crystal's_gap": 0.96, "lowest_empty_level": 0.32, "has_gap": true, "sum_of_the_moments'_sizes_muB": 2.44}, "HSE06": {"crystal's_gap": 1.36, "highest_filled_level": 0.12, "lowest_empty_level": 0.56, "has_gap": true, "sum_of_the_moments'_sizes_muB": 2.82, "bands": [[-0.06, 0.12, 1.0, 0.21, 0.06], [-0.06, 0.12, 1.0, 0.21, 0.06], [0.56, 0.65, 0.0, 0.64, 0.04], [0.56, 0.65, 0.0, 0.64, 0.04], [0.71, 0.82, 0.0, 0.7, 0.02], [0.71, 0.82, 0.0, 0.7, 0.02]]}, "dielectric-dependent r²SCAN hybrid": {"crystal's_gap": 1.37, "highest_filled_level": 0.12, "lowest_empty_level": 0.6, "has_gap": true, "sum_of_the_moments'_sizes_muB": 2.74}}, "structure_in_r²SCAN": {"about": "z is along the line, and y normal to {111}. The atoms nearest to a core are given as element, x, y and z in Å from its middle, and Löwdin charge in e (less the cell's mean). Atoms count as bonded within 1.2 times the crystal's bond, and like ones that share no unlike neighbour within 1.22 times their covalent radii's sum and 1.4 bonds (1.5 if both lack a neighbour). A core is named after the element of most of its oddly bonded atoms.", "cell_ang": [[21.28, -19.55, 1.05], [20.24, 19.55, -1.17], [0.0, 0.0, 8.02]], "As core": {"period_ang": 4.01, "in_8.02_ang_of_line": {"rings_of_3_4_5_or_7_atoms": {}, "atoms_without_their_four_usual_neighbours": {"As bonded to 3 Ga": 6}}, "shortest_and_longest_bonds_ang": {"Ga–As": [2.42, 2.52]}, "least_and_greatest_bond_angle_deg": [99, 117], "least_and_greatest_Voronoi_volume_percent_over_the_crystal's": [-3.5, 20.7], "atoms": ["As -1.63 -0.86 6.09 -0.07", "As -1.63 -0.86 2.08 -0.07", "As 0.22 2.02 1.58 -0.07", "As 0.22 2.02 5.59 -0.07", "As 1.98 -0.84 5.06 -0.08", "As 1.98 -0.84 1.06 -0.08", "Ga -2.88 -0.20 4.06 0.05", "Ga -2.88 -0.20 0.05 0.05", "Ga -0.83 2.95 3.61 0.05", "Ga -0.83 2.95 7.62 0.05", "Ga 3.25 -0.17 7.10 0.06", "Ga 3.25 -0.17 3.09 0.06", "Ga -1.55 -3.32 2.34 0.07", "Ga -1.55 -3.32 6.35 0.07", "Ga 1.95 -3.30 4.75 0.07", "Ga 1.95 -3.30 0.74 0.07", "As -3.15 2.23 7.83 -0.08", "As -3.15 2.23 3.82 -0.08", "Ga 2.42 3.06 5.39 0.06", "Ga 2.42 3.06 1.38 0.06", "As -0.37 -4.17 0.39 -0.08", "As -0.37 -4.17 4.40 -0.08", "As 3.56 2.26 3.36 -0.08", "As 3.56 2.26 7.36 -0.08"]}, "Ga core": {"period_ang": 4.01, "in_8.02_ang_of_line": {"rings_of_3_4_5_or_7_atoms": {"5": 4}, "atoms_without_their_four_usual_neighbours": {"Ga bonded to 3 As": 2, "Ga bonded to 3 As and 1 Ga": 4}}, "shortest_and_longest_bonds_ang": {"Ga–As": [2.41, 2.63], "Ga–Ga": [2.71, 2.71]}, "least_and_greatest_bond_angle_deg": [89, 147], "least_and_greatest_Voronoi_volume_percent_over_the_crystal's": [-3.8, 22.3], "atoms": ["Ga 0.87 0.32 7.94 0.19", "Ga 0.88 0.32 3.93 0.19", "As 1.88 -0.60 1.95 -0.06", "As 1.88 -0.60 5.96 -0.06", "As 0.49 2.67 3.58 -0.07", "As 0.49 2.67 7.58 -0.07", "Ga -1.49 -2.53 4.62 -0.03", "Ga -1.49 -2.53 0.61 -0.03", "Ga -2.95 -0.25 4.83 0.00", "Ga -2.96 -0.25 0.82 0.00", "Ga -0.76 3.42 1.50 0.07", "Ga -0.76 3.42 5.51 0.07", "As -0.39 -3.57 6.57 -0.06", "As -0.39 -3.57 2.56 -0.06", "Ga 1.96 -3.06 6.24 0.07", "Ga 1.96 -3.06 2.23 0.07", "As -2.96 2.35 1.21 -0.08", "As -2.96 2.35 5.22 -0.08", "Ga 4.22 0.27 1.91 0.07", "Ga 4.22 0.27 5.92 0.07", "As -4.38 -0.66 6.83 -0.08", "As -4.38 -0.66 2.82 -0.08", "Ga 2.86 3.48 3.69 0.07", "Ga 2.86 3.48 7.70 0.07"]}}, "run_times": ["r²SCAN relaxations of a clean dipole's atoms and cell, in the DFT code, 4 runs (284 to 288 atoms): 1,132 to 4,434 s each on 16 vCPUs (AMD EPYC).", "r²SCAN single point of a clean dipole, with a search for lower electronic states, in the DFT code (284 atoms): 73 s on one H100.", "HSE06 single point of a clean dipole, with a search for lower electronic states, in the DFT code (284 atoms): 43 s on one H200.", "dielectric-dependent r²SCAN hybrid single point of a clean dipole, with a search for lower electronic states, in the DFT code (284 atoms): 55 s on one H200.", "r²SCAN relaxations of the stacking fault alone, in the DFT code (12 atoms): 85 s on 8 vCPUs (AMD EPYC).", "a search for other forms of the cores, with the learned potential PET-MAD, 2 runs (284 to 288 atoms): 393 to 421 s each on 16 vCPUs (Intel Xeon).", "r²SCAN single point of the perfect supercell, with a search for lower electronic states, in the DFT code (288 atoms): 23 s on one H200.", "HSE06 single point of the perfect supercell, with a search for lower electronic states, in the DFT code (288 atoms): 30 s on one H200.", "dielectric-dependent r²SCAN hybrid single point of the perfect supercell, with a search for lower electronic states, in the DFT code (288 atoms): 36 s on one H200."]}